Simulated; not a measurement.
{"material": "P4/mmm TiAl(101) on P2₁ Te₂O₅(10-1)", "family": "metals on semiconductors and insulators", "design": {"substrate": "Te2O5", "film": "TiAl", "fit": 1}, "method": "One abrupt interface between two stoichiometric slabs in vacuum, at 0 K, with the film strained to the substrate. Indices are on the axes of each space group's standard setting. Each crystal was relaxed beforehand in r²SCAN+rVV10 in VASP. The learned potential PET-MAD ranked its faces and endings, and with D3 chose the arrangement, and but for magnetic metals and some other magnets set the film's thinning and inner displacements and each slab's far face, which DFT holds as they are. r²SCAN+rVV10 in our DFT code (PAW, 480 eV, dipole correction) relaxed up to 6 Å on each side of the interface, and the same atoms of each slab alone, for up to three pairs of endings. The values are those of the pair with the highest work of separation less the cost of its two cuts, which is the potential's less what the bare slabs gain in DFT. Band edges are those of the unstrained bulk crystals in HSE06, plus any spin–orbit shift from r²SCAN in VASP, lined up by the atoms' potentials in each slab's middle, and followed to the interface along any field there.", "check_against_measurements": {"summary": "The barriers were compared with published measurements on 249 pairs, whatever face was measured and with a pair's two barriers related by its measured gap, and were 0.45 eV off for electrons and 0.53 for holes (root mean square), with the largest misses on wide gaps. Their differences between two substrates under one metal beat predicting none, though for electrons only narrowly without the gaps of over 5 eV, but those between two metals on one substrate didn't: they were 0.44 eV off against 0.38, though 70% of those measured at 0.2 eV or more had the right sign. The works were compared with those of 62 pairs, mostly from liquid drops on ceramics or glass and then raised by 28% (the median by which the solid metals' calculated surface energies exceed their liquids' measured surface tensions), and were 0.76 J/m² too high on average, most of all on nitrides, SiC and diamond, and their differences were worse than predicting none (1.04 against 0.54 J/m²). The dipole is unchecked. Where two metals' barriers were calculated to differ by 0.65 eV or more, the measured difference was typically a third of that, so a ranking of metals is the calculation's, and may not hold in real contacts. The 25 electron barriers that were calculated at 0.6 eV or less, with 1.5 eV or more for holes, were 0.5 eV too low on average. About a fifth of the library was added after this comparison: most of its magnets, ordered alloys and semimetals, every crystal of over 24 atoms, and those with Pr, Nd or a noble gas. Eleven electron barriers with those metals, seven of them Cr's, were then 0.77 eV off, or 0.43 without Cr on BN, which was 2.2 eV too low. Three more were stopped unfinished.", "properties": {"electron barrier": {"bar": "missed, with an error in a change of substrate of 0.63 eV, against a bar of 0.40 and 1.31 for predicting no change", "least_change_taken_as_resolved": "0.65 eV"}, "hole barrier": {"bar": "missed, with an error in a change of substrate of 0.80 eV, against a bar of 0.40 and 1.71 for predicting no change", "least_change_taken_as_resolved": "0.8 eV"}}, "failed": {"a barrier's change between two metals on one substrate": "an error of 0.44 eV, against a bar of 0.40 and 0.38 for predicting no change", "work of separation": "an error in a change of 1.04 J/m², against a bar of 0.45 and 0.54 for predicting no change"}}, "known_limit": "Against measurements of liquid metals on crystals with a gap, this method's works of separation did worse than predicting no change. They are those of ideal, clean faces, and can be many times the measured ones, above all on diamond, SiC and nitrides.", "warnings": ["Nothing tests how far the two crystals would react in time, or whether this interface could be grown. Other faces, endings or oxygen contents can give very different values."], "caution": "Some of these results are doubtful; see the notes after them.", "substrate": {"formula": "Te2O5", "space_group": "P2_1", "lattice_lengths_A": [5.371, 4.681, 7.903], "face": "(10-1)", "cells_in_the_ending": 1, "outer_planes_before_relaxing": "O₂, Te₂ at 0.9 Å, O₂ at 1.5 Å, O at 1.9 Å", "on_the_relaxed_bare_face": "each element's outermost atom lies at a depth of 0.0 Å for O and 1.1 Å for Te", "hse06_gap_eV": 3.33, "r2scan_rvv10_gap_without_spin_orbit_coupling_eV": 2.56, "spin_orbit_coupling_included": true, "bare_ionisation_energy_eV": 8.48, "bare_electron_affinity_eV": 5.14}, "film": {"formula": "TiAl", "space_group": "P4/mmm", "lattice_lengths_A": [2.806, 2.806, 4.061], "face": "(101)", "cells_in_the_ending": 1, "outer_planes_before_relaxing": "TiAl, TiAl at 2.3 Å", "on_the_relaxed_bare_face": "each element's outermost atom lies at a depth of 0.0 Å for Al and 0.2 Å for Ti", "note": "The lattice lengths are the unstrained crystal's, and the bare levels the strained film's.", "bare_work_function_eV": 4.42}, "fit": "6 cells of TiAl(101) on 2 of Te₂O₅(10-1), with [13-1] along [010], in 77.8 Å² and 172 atoms; the film is strained by −2.2% and −4.3% in the plane and +1.4% along its normal", "values": {"electron_barrier_eV": 1.12, "hole_barrier_eV": 2.21, "work_of_separation_J_per_m2": 5.11, "shortest_distance_across_A": 1.74, "interface_dipole_eV": -1.84}, "standard_errors": {}, "definitions": {"electron_barrier_eV": "The substrate's conduction edge less the Fermi level.", "hole_barrier_eV": "The Fermi level less the substrate's valence edge.", "work_of_separation_J_per_m2": "The energy to part the interface into two relaxed slabs, with the film still strained.", "shortest_distance_across_A": "The shortest distance between an atom of the substrate and one of the film.", "interface_dipole_eV": "How far joining raises the film's levels against the substrate's, from where a common vacuum level puts them."}, "search": ["the learned potential PET-MAD, with D3's dispersion, relaxed 32 placings, and has a work of separation of 5.05 J/m² for this one", "Te₂O₅ ends, before relaxing and in one cell of its face, in O₂, Te₂ at 0.9 Å, O₂ at 1.5 Å, O at 1.9 Å", "TiAl ends, before relaxing and in one cell of its face, in TiAl, TiAl at 2.3 Å", "TiAl's (101) is (111) on the fcc-like axes that are often used for it"], "other_endings": [], "bonding": "shortest distance across 1.74 Å (Ti–O, the film's atom first); contacts within 1.17 times their covalent radii and 0.7 Å of both atoms' shortest: Ti–O 15.4 per nm² at 1.74–2.21 Å, Al–O 6.4 per nm² at 1.78–1.84 Å, Ti–Te 1.3 per nm² at 2.58 Å, Al–Te 1.3 per nm² at 2.92 Å", "structure": {"cell_A": [[-9.362, 0.0, 0.0], [-4.681, -8.311, 0.0], [0.0, 0.0, 44.8]], "symbols": "O O Te Te O O O O O O Te Te O O O O Te Te O O O O O O Te Te O O O O Te Te O O O O O O Te Te O O O O Te Te O O O O O O Te Te O O O O Te Te O O O O O O Te Te O O O O Te Te O O O O O O Te Te O O O O Te Te O O O O O O Te Te O O O O Te Te O O O O O O Te Te O O Ti Al Ti Al Ti Al Ti Al Ti Al Ti Al Ti Al Ti Al Ti Al Ti Al Ti Al Ti Al Ti Al Ti Al Ti Al Ti Al Ti Al Ti Al Ti Al Ti Al Ti Al Ti Al Ti Al Ti Al Ti Al Ti Al Ti Al Ti Al Ti Al Ti Al", "substrate_atoms": 112, "positions_from_the_learned_potential_A": [[-6.05, -1.43, 7.27], [-5.6, -6.95, 6.76], [-9.46, -2.91, 7.87], [-5.2, -8.16, 8.01], [-7.77, -3.71, 8.52], [-8.54, -1.23, 8.31], [-8.54, -6.95, 8.84], [-6.21, -8.26, 9.62], [-6.5, -5.56, 9.81], [-5.42, -3.03, 9.72], [-7.51, -7.09, 10.45], [-7.09, -3.8, 10.37], [-8.38, -0.31, 11.1], [-8.62, -5.72, 11.31], [-6.31, -7.14, 12.0], [-6.0, -4.25, 12.16], [-9.35, -0.77, 12.85], [-5.19, -5.77, 12.88], [-7.71, -1.41, 13.47], [-8.92, -7.33, 13.47], [-8.65, -4.67, 13.84], [-6.31, -6.0, 14.42], [-6.58, -3.34, 14.79], [-5.37, -0.94, 14.8], [-7.53, -4.9, 15.39], [-7.01, -1.59, 15.42], [-8.38, -6.41, 16.04], [-8.64, -3.57, 16.29], [-6.3, -4.97, 16.91], [-6.04, -2.12, 17.15], [-9.35, -6.95, 17.78], [-5.19, -3.64, 17.8], [-7.71, -7.59, 18.4], [-8.92, -5.19, 18.4], [-8.65, -2.53, 18.77], [-6.31, -3.87, 19.35], [-6.58, -1.21, 19.72], [-5.37, -7.12, 19.73], [-7.53, -2.76, 20.32], [-7.01, -7.76, 20.35], [-8.32, -4.35, 20.96], [-8.67, -1.44, 21.22], [-6.35, -2.77, 21.9], [-1.32, -0.01, 22.26], [-8.76, -5.15, 22.83], [-5.23, -1.41, 22.73], [-7.07, -5.21, 23.52], [-8.96, -3.26, 23.28], [-8.48, -0.95, 23.97], [-6.23, -1.44, 25.38], [-1.94, -0.51, 26.84], [-4.51, -5.66, 24.84], [-7.97, -2.36, 25.34], [-5.85, -4.83, 26.27], [-9.99, -2.97, 27.51], [-5.09, -0.06, 27.44], [-1.37, -1.43, 7.27], [-10.28, -6.95, 6.76], [-4.78, -2.91, 7.87], [-9.88, -8.16, 8.01], [-3.09, -3.71, 8.52], [-3.86, -1.23, 8.31], [-13.22, -6.95, 8.84], [-10.89, -8.26, 9.62], [-11.18, -5.56, 9.81], [-10.1, -3.03, 9.72], [-12.19, -7.09, 10.45], [-2.41, -3.8, 10.37], [-3.7, -0.31, 11.1], [-3.94, -5.72, 11.31], [-10.99, -7.14, 12.0], [-10.68, -4.25, 12.16], [-4.67, -0.77, 12.85], [-9.87, -5.77, 12.88], [-3.03, -1.41, 13.47], [-4.24, -7.33, 13.47], [-3.97, -4.67, 13.84], [-10.99, -6.0, 14.42], [-1.9, -3.34, 14.79], [-0.69, -0.94, 14.8], [-2.85, -4.9, 15.39], [-2.33, -1.59, 15.42], [-3.7, -6.41, 16.04], [-3.96, -3.57, 16.29], [-10.98, -4.97, 16.91], [-1.36, -2.12, 17.15], [-4.67, -6.95, 17.78], [-9.87, -3.64, 17.8], [-12.39, -7.59, 18.4], [-4.24, -5.19, 18.4], [-3.97, -2.53, 18.77], [-10.99, -3.87, 19.35], [-1.9, -1.21, 19.72], [-10.05, -7.12, 19.73], [-2.85, -2.76, 20.32], [-11.69, -7.76, 20.35], [-3.79, -4.24, 21.01], [-3.93, -1.37, 21.29], [-1.7, -2.86, 21.89], [-10.71, -8.11, 22.07], [-4.53, -4.98, 22.84], [-9.86, -1.62, 22.74], [-11.97, -5.46, 23.16], [-4.31, -3.29, 23.62], [-3.57, -0.0, 24.28], [-1.47, -2.0, 24.46], [-11.59, -6.98, 25.53], [-9.7, -5.25, 24.75], [-3.02, -1.36, 25.37], [-11.58, -5.13, 25.01], [-3.8, -2.61, 27.78], [-12.94, -8.11, 27.7], [-8.58, -2.88, 37.9], [-6.24, -4.25, 38.04], [-6.98, -5.64, 35.59], [-6.98, -2.87, 35.61], [-7.72, -4.26, 33.27], [-7.72, -1.49, 33.27], [-8.49, -2.87, 30.93], [-6.14, -4.25, 30.94], [-6.88, -5.65, 28.62], [-6.9, -2.94, 28.69], [-6.24, -1.49, 37.9], [-3.9, -2.86, 38.04], [-4.63, -4.26, 35.59], [-4.64, -1.49, 35.61], [-5.38, -2.88, 33.27], [-5.38, -0.11, 33.27], [-6.14, -1.49, 30.93], [-3.79, -2.85, 31.0], [-4.54, -4.24, 28.6], [-4.74, -1.37, 28.66], [-3.9, -0.11, 37.9], [-1.56, -1.48, 38.04], [-2.29, -2.87, 35.59], [-2.3, -0.1, 35.61], [-3.04, -1.49, 33.27], [-7.72, -7.03, 33.27], [-3.76, -0.1, 30.91], [-1.41, -1.47, 30.86], [-2.14, -2.81, 28.6], [-2.14, -0.02, 28.55], [-6.24, -7.03, 37.9], [-8.58, -0.09, 38.04], [-9.32, -1.49, 35.59], [-4.64, -7.03, 35.61], [-0.7, -0.11, 33.27], [-5.38, -5.65, 33.27], [-6.09, -7.02, 30.94], [-8.47, -0.11, 30.94], [-9.0, -1.46, 28.25], [-4.45, -6.92, 28.69], [-3.9, -5.65, 37.9], [-10.92, -7.02, 38.04], [-6.98, -0.1, 35.59], [-11.66, -5.64, 35.61], [-12.4, -7.03, 33.27], [-3.04, -4.26, 33.27], [-3.81, -5.63, 31.0], [-10.83, -7.04, 30.93], [-6.76, -0.09, 26.52], [-11.56, -5.55, 28.74], [-10.92, -4.26, 37.9], [-8.58, -5.63, 38.04], [-9.32, -7.03, 35.59], [-9.32, -4.26, 35.61], [-10.06, -5.65, 33.27], [-10.06, -2.88, 33.27], [-10.82, -4.24, 30.98], [-8.47, -5.64, 30.96], [-9.3, -7.0, 28.66], [-9.19, -4.31, 28.51]], "relaxed_positions_A": [[-6.05, -1.43, 7.27], [-5.6, -6.95, 6.76], [-9.46, -2.91, 7.87], [-5.2, -8.16, 8.01], [-7.77, -3.71, 8.52], [-8.54, -1.23, 8.31], [-8.54, -6.95, 8.84], [-6.21, -8.26, 9.62], [-6.5, -5.56, 9.81], [-5.42, -3.03, 9.72], [-7.51, -7.09, 10.45], [-7.09, -3.8, 10.37], [-8.38, -0.31, 11.1], [-8.62, -5.72, 11.31], [-6.31, -7.14, 12.0], [-6.0, -4.25, 12.16], [-9.35, -0.77, 12.85], [-5.19, -5.77, 12.88], [-7.71, -1.41, 13.47], [-8.92, -7.33, 13.47], [-8.65, -4.67, 13.84], [-6.31, -6.0, 14.42], [-6.58, -3.34, 14.79], [-5.37, -0.94, 14.8], [-7.53, -4.9, 15.39], [-7.01, -1.59, 15.42], [-8.38, -6.41, 16.04], [-8.64, -3.57, 16.29], [-6.3, -4.97, 16.91], [-6.04, -2.12, 17.15], [-9.35, -6.95, 17.78], [-5.19, -3.64, 17.8], [-7.71, -7.59, 18.4], [-8.92, -5.19, 18.4], [-8.65, -2.53, 18.77], [-6.31, -3.87, 19.35], [-6.58, -1.21, 19.72], [-5.37, -7.12, 19.73], [-7.53, -2.76, 20.32], [-7.01, -7.76, 20.35], [-8.31, -4.3, 20.98], [-8.68, -1.44, 21.23], [-6.37, -2.74, 21.92], [-1.38, -0.03, 22.24], [-8.71, -5.15, 22.89], [-5.18, -1.49, 22.72], [-7.02, -5.09, 23.55], [-9.02, -3.25, 23.29], [-8.63, -0.91, 24.01], [-6.43, -1.45, 25.34], [-1.77, -1.05, 27.33], [-4.24, -5.63, 24.72], [-8.18, -2.35, 25.44], [-6.22, -4.78, 26.49], [-10.0, -3.24, 27.44], [-5.18, -0.14, 27.4], [-1.37, -1.43, 7.27], [-10.28, -6.95, 6.76], [-4.78, -2.91, 7.87], [-9.88, -8.16, 8.01], [-3.09, -3.71, 8.52], [-3.86, -1.23, 8.31], [-13.22, -6.95, 8.84], [-10.89, -8.26, 9.62], [-11.18, -5.56, 9.81], [-10.1, -3.03, 9.72], [-12.19, -7.09, 10.45], [-2.41, -3.8, 10.37], [-3.7, -0.31, 11.1], [-3.94, -5.72, 11.31], [-10.99, -7.14, 12.0], [-10.68, -4.25, 12.16], [-4.67, -0.77, 12.85], [-9.87, -5.77, 12.88], [-3.03, -1.41, 13.47], [-4.24, -7.33, 13.47], [-3.97, -4.67, 13.84], [-10.99, -6.0, 14.42], [-1.9, -3.34, 14.79], [-0.69, -0.94, 14.8], [-2.85, -4.9, 15.39], [-2.33, -1.59, 15.42], [-3.7, -6.41, 16.04], [-3.96, -3.57, 16.29], [-10.98, -4.97, 16.91], [-1.36, -2.12, 17.15], [-4.67, -6.95, 17.78], [-9.87, -3.64, 17.8], [-12.39, -7.59, 18.4], [-4.24, -5.19, 18.4], [-3.97, -2.53, 18.77], [-10.99, -3.87, 19.35], [-1.9, -1.21, 19.72], [-10.05, -7.12, 19.73], [-2.85, -2.76, 20.32], [-11.69, -7.76, 20.35], [-3.79, -4.21, 20.97], [-3.94, -1.39, 21.24], [-1.7, -2.84, 21.86], [-10.75, -8.23, 22.07], [-4.45, -5.04, 22.85], [-9.88, -1.62, 22.72], [-11.82, -5.27, 23.07], [-4.39, -3.27, 23.51], [-2.64, 0.72, 25.07], [-1.64, -1.97, 24.4], [-11.47, -6.99, 25.46], [-9.65, -5.31, 24.69], [-2.93, -1.0, 25.42], [-11.58, -5.14, 24.97], [-3.89, -2.67, 27.76], [-13.12, -8.09, 27.57], [-8.65, -2.96, 37.94], [-6.3, -4.33, 38.08], [-7.04, -5.72, 35.63], [-7.04, -2.95, 35.65], [-7.79, -4.34, 33.32], [-7.79, -1.57, 33.32], [-8.55, -3.0, 30.88], [-6.2, -4.33, 31.0], [-7.01, -5.7, 28.77], [-7.02, -2.94, 28.62], [-6.31, -1.57, 37.94], [-3.96, -2.94, 38.08], [-4.7, -4.34, 35.63], [-4.7, -1.57, 35.65], [-5.45, -2.96, 33.32], [-5.45, -0.19, 33.32], [-6.18, -1.61, 30.92], [-3.84, -2.94, 31.02], [-4.55, -4.25, 28.68], [-4.79, -1.43, 28.65], [-3.97, -0.19, 37.94], [-1.62, -1.56, 38.08], [-2.36, -2.95, 35.63], [-2.36, -0.18, 35.65], [-3.11, -1.57, 33.32], [-7.79, -7.11, 33.32], [-3.84, -0.21, 30.93], [-1.48, -1.56, 30.9], [-2.15, -2.86, 28.53], [-2.27, -0.03, 28.72], [-6.31, -7.11, 37.94], [-8.65, -0.17, 38.08], [-9.38, -1.57, 35.63], [-4.7, -7.11, 35.65], [-0.77, -0.19, 33.32], [-5.45, -5.73, 33.32], [-6.12, -7.13, 30.98], [-8.52, -0.22, 30.95], [-9.19, -1.48, 28.01], [-4.54, -6.97, 28.7], [-3.97, -5.73, 37.94], [-10.99, -7.1, 38.08], [-7.04, -0.18, 35.63], [-11.72, -5.72, 35.65], [-12.47, -7.11, 33.32], [-3.11, -4.34, 33.32], [-3.87, -5.72, 31.06], [-10.91, -7.13, 30.96], [-6.85, -0.08, 26.49], [-11.64, -5.61, 28.78], [-10.99, -4.34, 37.94], [-8.65, -5.71, 38.08], [-9.38, -7.11, 35.63], [-9.38, -4.34, 35.65], [-10.13, -5.73, 33.32], [-10.13, -2.96, 33.32], [-10.89, -4.33, 31.01], [-8.56, -5.75, 31.03], [-9.39, -7.09, 28.65], [-9.3, -4.41, 28.59]], "largest_force_eV_per_A": 0.123}, "notes_on_the_results": {"warnings": ["The joined cell has rearranged, moving an atom of O in Te₂O₅ by 3.3 Å and an atom of Ti in TiAl by 2.2 Å, and another search could end elsewhere.", "The crystals have begun to react or mix, and the values include that. These atoms have lost at least half of their shortest bonds to their own crystal, and are bonded to the other: 2 O of Te₂O₅ (from Te to Ti), 5 O of Te₂O₅ (from Te to Al), 2 Te of Te₂O₅ (from O to Ti) and 1 Ti of TiAl (from Al to O)."]}, "run_times": ["structure search with the learned potential PET-MAD and D3 (172 atoms): 471 s on 16 vCPUs (AMD EPYC).", "r²SCAN+rVV10 potentials and edges of a bulk crystal in our DFT code (14 atoms): 13 s on 16 vCPUs (AMD EPYC).", "HSE06 band edges of a bulk crystal in our DFT code (14 atoms): 17 s on 16 vCPUs (AMD EPYC).", "r²SCAN+rVV10 relaxation of a slab in our DFT code, 3 runs (60 to 172 atoms): 49 to 1,256 s each on 16 vCPUs (AMD EPYC, Intel Xeon).", "r²SCAN+rVV10 single point of a slab in our DFT code, 3 runs (60 to 172 atoms): 47 to 323 s each on 16 vCPUs (AMD EPYC, Intel Xeon)."]}